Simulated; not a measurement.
{"series": "Ordered monolayers: R = benzyl; bare AlN(10-10); 4.32 molecules per nm²", "what_changes": "the head", "about": "These values are gathered from the members' own records, and the series may have further members that aren't given here. A pair of members is compared in the methods that have both. The methods disagree on it if two put it in opposite orders, each by more than any stated margin, and it's otherwise too close to tell if one is within that margin. Signs are counted likewise. A percentage is null where the mean size is within the margin. Agreement between methods doesn't show that they're right.", "quantities": [{"quantity": "the energy of the equation, per molecule, in eV", "methods_and_checks": ["Plane-wave PAW DFT in VASP 6.6.1, at 0 K with no vibrations. rev-vdW-DF2 relaxed the structures, and r²SCAN+rVV10, optB88-vdW and BEEF-vdW are single points on those. These calculations missed our marks against measured monolayers, as their changes of work function are off by 69 to 87%, mostly too negative, and their energies are unchecked. A second, harder search of 55 random layers found a packing over 0.1 eV lower for 3 of them, by up to 0.3 eV (16%). It moved their changes of work function, which depend strongly on the packing, by about 0.14 eV (12%) on average, and by up to 1.6 eV."], "members": [{"member": "R–COOH → RCOO* + H*", "rev-vdW-DF2": -4.36, "r²SCAN+rVV10": -4.64, "optB88-vdW": -4.65, "BEEF-vdW": -4.1}, {"member": "R–PO(OH)₂ → RPO₃H* + H*", "note": "Protons moved as it relaxed. In each cell the molecules have given 4 to the face, where by the equation they give 2. The values are of the relaxed structure. The molecules have pulled 1 Al a cell out of the face, so they may go on to etch it.", "rev-vdW-DF2": -5.91, "r²SCAN+rVV10": -6.31, "optB88-vdW": -6.31, "BEEF-vdW": -5.61}, {"member": "R–SH → RS* + H*", "rev-vdW-DF2": -3.32, "r²SCAN+rVV10": -3.52, "optB88-vdW": -3.53, "BEEF-vdW": -3.0}], "agreement": {"margin": 0.1, "all methods": {"on_each_member's_sign": {"agree": 3, "disagree": 0}, "on_each_pair's_order": {"agree": 3, "disagree": 0}}, "r²SCAN+rVV10 against rev-vdW-DF2": {"on_each_member's_sign": {"agree": 3, "disagree": 0}, "on_each_pair's_order": {"agree": 3, "disagree": 0}, "mean_difference": -0.293, "mean_absolute_difference_as_percent_of_the_mean_size": 6.5, "mean_absolute_difference_in_changes_between_members_as_percent_of_their_mean_size": 7.7}, "optB88-vdW against rev-vdW-DF2": {"on_each_member's_sign": {"agree": 3, "disagree": 0}, "on_each_pair's_order": {"agree": 3, "disagree": 0}, "mean_difference": -0.3, "mean_absolute_difference_as_percent_of_the_mean_size": 6.6, "mean_absolute_difference_in_changes_between_members_as_percent_of_their_mean_size": 7.3}, "BEEF-vdW against rev-vdW-DF2": {"on_each_member's_sign": {"agree": 3, "disagree": 0}, "on_each_pair's_order": {"agree": 3, "disagree": 0}, "mean_difference": 0.293, "mean_absolute_difference_as_percent_of_the_mean_size": 6.5, "mean_absolute_difference_in_changes_between_members_as_percent_of_their_mean_size": 2.3}}}, {"quantity": "the change of work function, in eV", "methods_and_checks": ["Plane-wave PAW DFT in VASP 6.6.1, at 0 K with no vibrations. rev-vdW-DF2 relaxed the structures, and r²SCAN+rVV10, optB88-vdW and BEEF-vdW are single points on those. These calculations missed our marks against measured monolayers, as their changes of work function are off by 69 to 87%, mostly too negative, and their energies are unchecked. A second, harder search of 55 random layers found a packing over 0.1 eV lower for 3 of them, by up to 0.3 eV (16%). It moved their changes of work function, which depend strongly on the packing, by about 0.14 eV (12%) on average, and by up to 1.6 eV."], "members": [{"member": "R–COOH → RCOO* + H*", "rev-vdW-DF2": -0.78, "r²SCAN+rVV10": -0.75, "optB88-vdW": -0.78, "BEEF-vdW": -0.65}, {"member": "R–PO(OH)₂ → RPO₃H* + H*", "note": "Protons moved as it relaxed. In each cell the molecules have given 4 to the face, where by the equation they give 2. The values are of the relaxed structure. The molecules have pulled 1 Al a cell out of the face, so they may go on to etch it.", "rev-vdW-DF2": 0.19, "r²SCAN+rVV10": 0.31, "optB88-vdW": 0.2, "BEEF-vdW": 0.37}, {"member": "R–SH → RS* + H*", "rev-vdW-DF2": -0.33, "r²SCAN+rVV10": -0.26, "optB88-vdW": -0.32, "BEEF-vdW": -0.2}], "agreement": {"margin": 0.3, "all methods": {"on_each_member's_sign": {"agree": 1, "disagree": 0, "too_close_to_tell": 2}, "on_each_pair's_order": {"agree": 3, "disagree": 0}}, "r²SCAN+rVV10 against rev-vdW-DF2": {"on_each_member's_sign": {"agree": 1, "disagree": 0, "too_close_to_tell": 2}, "on_each_pair's_order": {"agree": 3, "disagree": 0}, "mean_difference": 0.0733, "mean_absolute_difference_as_percent_of_the_mean_size": 16.9, "mean_absolute_difference_in_changes_between_members_as_percent_of_their_mean_size": 9.3}, "optB88-vdW against rev-vdW-DF2": {"on_each_member's_sign": {"agree": 2, "disagree": 0, "too_close_to_tell": 1}, "on_each_pair's_order": {"agree": 3, "disagree": 0}, "mean_difference": 0.00667, "mean_absolute_difference_as_percent_of_the_mean_size": 1.5, "mean_absolute_difference_in_changes_between_members_as_percent_of_their_mean_size": 1.0}, "BEEF-vdW against rev-vdW-DF2": {"on_each_member's_sign": {"agree": 1, "disagree": 0, "too_close_to_tell": 2}, "on_each_pair's_order": {"agree": 3, "disagree": 0}, "mean_difference": 0.147, "mean_absolute_difference_as_percent_of_the_mean_size": 33.8, "mean_absolute_difference_in_changes_between_members_as_percent_of_their_mean_size": 5.2}}}]}